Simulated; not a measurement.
{"subject": "Segregation of Ge to the Σ9 (114)[1-10] symmetric tilt boundary of Rh (fcc)", "series": ["Guests at the Σ9 (114)[1-10] symmetric tilt boundary of Rh (fcc), in which the guest changes", "Ge at the grain boundaries of Rh (fcc), in which the boundary changes", "Ge at the Σ9 (114)[1-10] symmetric tilt boundary of fcc metals, in which the host changes"], "method": "Plane-wave PAW r²SCAN, at a cutoff of 450 eV, with no spin–orbit coupling, zero-point energy or entropy. The periodic cell has 216 sites and one guest for every 1.23 nm² of the boundary, 10.7 Å from its images. Its size is fixed, and its second boundary, whose atoms are held, is 12.3 Å away. The learned potential PET-MAD proposed forms at the boundary from 23 starts. r²SCAN relaxed 7 of those forms, mostly the likeliest to be lowest. The perfect crystal, in a cell of 108 sites, was searched likewise. The starts had the guest both on sites and in holes, and an atom that it replaces goes to the perfect crystal. A guest beside a vacancy wasn't tried, and a large one may lie lower there. Relaxations ran to 0.015 eV/Å, looser than the program's default, on 4 k-points with a Gaussian smearing of 0.25 eV. Each energy is a single point on 20 k-points, at a smearing of 0.15 eV, with a search for lower electronic states, extrapolated to no smearing. In those the program solves a few k-points and interpolates to the rest, which isn't its default, and the search's trials take a coarser mesh. The other cells' meshes are about as dense. The other methods are such single points on r²SCAN's lowest structures, scaled to their own volume of Rh: PBEsol (360 eV, lengths × 0.9943) and RPBE (360 eV, lengths × 1.0142). Neighbours are an element's atoms up to 1.25 times as far as its nearest. A segregation energy is a form's energy less that of the guest's lowest form in the perfect crystal, so a negative one means that the boundary binds it. Whether the guest would dissolve or precipitate isn't tested.", "known_errors": "In our tests on 14 cases in metals, twice the area moved the lowest segregation energy by 0.04 eV on average (6% of the mean size, and at most 0.20 eV), and the change in the work of separation by 0.05 eV on average (5% of the mean size, and at most 0.39 eV). Harder searches on other potentials found a form over 0.05 eV lower, in the bulk or at the boundary, in none of 40 random cases, and on the faces in 1 of 40.", "lab_check": "This sort missed its lab check, of segregation energies in metals. Differences between guests' enthalpies in one metal were off by 0.43 eV, or 139% of their measured size. The median of three of our higher-energy boundaries stood for a polycrystal. Ours is the lowest site's energy at 0 K, while a measurement is made hot, and averages over many sites.", "clean_boundary": {"method": "r²SCAN", "crystal": "fcc", "sigma": 9, "disorientation_deg": 38.94, "energy_J_m2": 1.258, "excess_volume_A": 0.16, "work_of_separation_J_m2": 4.35, "roomiest_hole_radius_A": 2.01, "roomiest_hole_radius_in_the_bulk_A": 1.9, "repeat_in_coincidence_cells": 1, "found_by": "A search of 1,774 trials on interatomic potentials, ranked by the learned PET-MAD, varied the grains' slide, the boundary's number of atoms and its repeat, at the crystal's composition. r²SCAN relaxed the lowest candidates, and this is the lowest of those that ended soundly, or the simplest that ties with it. Another form lies within 3% of its energy."}, "in_the_perfect_crystal": [{"form": "in place of Rh", "r²SCAN": {"site_without_the_guest": {"neighbours": "12 Rh at a mean 2.69 Å", "Voronoi_volume_A3": 13.7}, "guest_to_neighbours_A": {"Rh": [2.68, 2.68, 2.68, 2.68, 2.68, 2.68, 2.68, 2.68, 2.68, 2.68, 2.68, 2.69]}, "guest_Voronoi_volume_A3": 13.7, "largest_move_of_the_host_A": 0.01, "guest_Bader_charge_e": 0.46}}], "at_the_boundary": [{"form": "in place of Rh, 0.7 Å from the plane", "such_places_per_nm2": 6.53, "r²SCAN": {"site_without_the_guest": {"neighbours": "11 Rh at a mean 2.67 Å", "Voronoi_volume_A3": 13.9}, "guest_to_neighbours_A": {"Rh": [2.53, 2.53, 2.55, 2.58, 2.58, 2.6, 2.68, 2.68, 2.75, 2.75, 3.06]}, "guest_Voronoi_volume_A3": 13.8, "largest_move_of_the_host_A": 0.07, "guest_Bader_charge_e": 0.49, "segregation_energy_eV": -0.36}}, {"form": "in place of Rh, 2.2 Å from the plane", "such_places_per_nm2": 6.53, "r²SCAN": {"site_without_the_guest": {"neighbours": "11 Rh at a mean 2.65 Å", "Voronoi_volume_A3": 13.7}, "guest_to_neighbours_A": {"Rh": [2.54, 2.59, 2.61, 2.62, 2.62, 2.64, 2.64, 2.67, 2.68, 2.71, 2.72]}, "guest_Voronoi_volume_A3": 13.6, "largest_move_of_the_host_A": 0.04, "guest_Bader_charge_e": 0.49, "segregation_energy_eV": -0.29}}, {"form": "in place of Rh, 1.1 Å from the plane", "such_places_per_nm2": 6.53, "r²SCAN": {"site_without_the_guest": {"neighbours": "12 Rh at a mean 2.72 Å", "Voronoi_volume_A3": 14.1}, "guest_to_neighbours_A": {"Rh": [2.53, 2.53, 2.59, 2.59, 2.6, 2.66, 2.66, 2.72, 2.72, 3.09, 3.09, 3.11]}, "guest_Voronoi_volume_A3": 14.1, "largest_move_of_the_host_A": 0.1, "guest_Bader_charge_e": 0.48, "segregation_energy_eV": -0.26}}, {"form": "in place of Rh, on the plane", "such_places_per_nm2": 6.53, "r²SCAN": {"site_without_the_guest": {"neighbours": "12 Rh at a mean 2.71 Å", "Voronoi_volume_A3": 14.0}, "guest_to_neighbours_A": {"Rh": [2.51, 2.51, 2.54, 2.54, 2.7, 2.7, 2.75, 2.75, 2.79, 2.79, 2.98, 2.98]}, "guest_Voronoi_volume_A3": 13.9, "largest_move_of_the_host_A": 0.07, "guest_Bader_charge_e": 0.47, "segregation_energy_eV": -0.26}}, {"form": "in place of Rh, 1.7 Å from the plane", "such_places_per_nm2": 6.53, "r²SCAN": {"site_without_the_guest": {"neighbours": "12 Rh at a mean 2.69 Å", "Voronoi_volume_A3": 13.7}, "guest_to_neighbours_A": {"Rh": [2.54, 2.54, 2.58, 2.58, 2.61, 2.61, 2.74, 2.74, 2.75, 2.78, 2.78, 3.04]}, "guest_Voronoi_volume_A3": 13.5, "largest_move_of_the_host_A": 0.07, "guest_Bader_charge_e": 0.46, "segregation_energy_eV": -0.25}}, {"form": "in place of Rh, 3.2 Å from the plane (the tightest site)", "such_places_per_nm2": 6.53, "r²SCAN": {"site_without_the_guest": {"neighbours": "11 Rh at a mean 2.64 Å", "Voronoi_volume_A3": 13.6}, "guest_to_neighbours_A": {"Rh": [2.53, 2.61, 2.61, 2.61, 2.61, 2.62, 2.62, 2.63, 2.69, 2.73, 2.73]}, "guest_Voronoi_volume_A3": 13.5, "largest_move_of_the_host_A": 0.04, "guest_Bader_charge_e": 0.48, "segregation_energy_eV": -0.24}}, {"form": "in place of Rh, 2.2 Å from the plane (the roomiest site)", "such_places_per_nm2": 6.53, "r²SCAN": {"site_without_the_guest": {"neighbours": "13 Rh at a mean 2.81 Å", "Voronoi_volume_A3": 15.2}, "guest_to_neighbours_A": {"Rh": [2.56, 2.56, 2.69, 2.76, 2.77, 2.79, 2.79, 2.79, 2.92, 2.92, 2.94, 2.94, 3.12]}, "guest_Voronoi_volume_A3": 15.0, "largest_move_of_the_host_A": 0.14, "guest_Bader_charge_e": 0.45, "segregation_energy_eV": -0.08}}], "lowest_form": {"segregation_energy_eV": {"r²SCAN": -0.36, "PBEsol": -0.37, "RPBE": -0.33}, "agreement": "The methods agree on the sign. In r²SCAN, PBEsol and RPBE the boundary binds the guest. They span 0.04 eV, or 11% of the largest."}, "cohesion": {"method": "The cell is parted at the weakest cut that was found for the clean boundary (others may be as weak) by 13 Å of vacuum, with a dipole correction, and relaxed. The change in the work of separation is the guest's energy on the faces less that in its lowest form at the boundary (Rice and Wang's measure), so a positive one strengthens it and a negative one embrittles it. This is ideal brittle parting, with no plasticity, and it matters only as far as the guest gathers there. r²SCAN relaxed 5 of the potential's forms on the faces.", "lab_check": "This sort passed its lab check, of the sign of a guest's effect on cohesion in metals. Most of those measurements are loose, and the size of the change is unchecked.", "doubts": ["Some of these results are doubtful; see the notes after them."], "with_the_guest_in_its_lowest_form_on_or_just_under_either_face": {"form": "added, 0.2 Å beyond the outermost plane of a face", "r²SCAN": {"guest_to_neighbours_A": {"Rh": [2.48, 2.48, 2.51, 2.51, 2.6]}, "largest_move_of_the_host_A": 0.09, "guest_Bader_charge_e": 0.33, "change_in_work_function_eV": 0.0, "segregation_energy_eV": -1.45}, "change_in_work_of_separation_eV_per_guest": {"r²SCAN": -1.09, "PBEsol": -1.1, "RPBE": -0.96}, "at_this_coverage": {"r²SCAN": {"J_m2": -0.14, "percent_of_the_clean_work": -3.3}}, "agreement": "The methods agree on the sign. In r²SCAN, PBEsol and RPBE it lowers the work of separation of the boundary. They span 0.14 eV, or 13% of the largest."}, "with_the_guest_left_where_that_cut_finds_it": {"form": "in place of Rh, in the outermost plane of a face", "r²SCAN": {"site_without_the_guest": {"neighbours": "7 Rh at a mean 2.66 Å"}, "guest_to_neighbours_A": {"Rh": [2.53, 2.53, 2.61, 2.61, 2.68, 2.68, 2.97]}, "largest_move_of_the_host_A": 0.07, "guest_Bader_charge_e": 0.25, "change_in_work_function_eV": -0.02, "segregation_energy_eV": -1.43}, "change_in_work_of_separation_eV_per_guest": {"r²SCAN": -1.07, "PBEsol": -1.1, "RPBE": -0.93}, "at_this_coverage": {"r²SCAN": {"J_m2": -0.14, "percent_of_the_clean_work": -3.2}}, "agreement": "The methods agree on the sign. In r²SCAN, PBEsol and RPBE it lowers the work of this parting, which isn't the easiest. They span 0.17 eV, or 15% of the largest."}, "notes_on_the_results": {"doubts": ["In r²SCAN, on the faces, the cell without the guest is magnetic, which may be an artefact.", "So its faces are metastable, and the value of a guest that disturbs them is unsure by up to about 0.5 eV."]}}, "structure": {"about": "The lowest form at the boundary, relaxed in r²SCAN, in Å, from the guest outwards. The boundary is normal to z.", "cell": [[10.75, 0.0, 0.0], [5.375, 11.402, 0.0], [0.0, 0.0, 24.504]], "atoms": "Ge 0.00 0.00 0.00; Rh -1.34 -1.30 1.71; Rh 1.34 -1.30 1.71; Rh 0.00 -0.35 -2.53; Rh 1.34 2.09 0.72; Rh -1.34 2.09 0.72; Rh 0.00 2.06 -1.59; Rh -1.35 -2.06 -1.05; Rh 1.36 -2.06 -1.05; Rh -2.75 0.01 -0.01; Rh 2.75 0.01 -0.01; Rh 0.00 0.88 2.94; Rh 0.00 -3.57 0.58; Rh -2.69 -0.36 -2.54; Rh 2.69 -0.36 -2.54; Rh -2.69 2.07 -1.59; Rh 2.69 2.07 -1.59; Rh -2.70 0.87 2.90; Rh 2.71 0.87 2.90; Rh -1.34 1.53 -3.79; Rh 1.34 1.53 -3.79; Rh 0.00 3.60 2.37; Rh 0.00 -1.63 4.01; Rh 0.00 -2.97 -3.16; Rh 0.00 4.36 -0.43; Rh -2.69 -3.56 0.59; Rh 2.69 -3.56 0.59; Rh -4.03 -1.35 1.74; Rh 4.03 -1.35 1.74; Rh -4.03 2.16 0.71; Rh 4.03 2.16 0.71; Rh -4.03 -2.09 -1.07; Rh 4.03 -2.09 -1.07; Rh -1.34 -3.63 2.88; Rh 1.34 -3.63 2.88; Rh -1.34 -1.09 -4.68; Rh 1.35 -1.09 -4.68; Rh -2.68 3.61 2.37; Rh 2.68 3.61 2.37; Rh -1.34 4.08 -2.73; Rh 1.34 4.08 -2.73; Rh -2.68 -1.64 4.02; Rh 2.69 -1.64 4.02; Rh -2.68 -2.97 -3.19; Rh 2.68 -2.97 -3.19; Rh -2.68 4.38 -0.44; Rh 2.69 4.38 -0.44; Rh -1.34 -4.82 -1.58; Rh 1.34 -4.82 -1.58; Rh 5.38 0.01 0.00; Rh -1.34 2.72 4.50; Rh 1.35 2.72 4.50; Rh -1.35 0.26 5.30; Rh 1.35 0.26 5.30; Rh -4.03 1.53 -3.79; Rh 4.03 1.53 -3.79; Rh -5.37 -0.37 -2.54; Rh 5.38 2.07 -1.59; Rh -1.34 5.70 1.31; Rh 1.34 5.70 1.31; Rh -1.35 -5.70 1.31; Rh 1.35 -5.70 1.31; Rh 0.00 0.81 -5.97; Rh 0.00 3.47 -4.98; Rh -4.03 -3.64 2.89; Rh 5.38 0.87 2.88; Rh -4.03 -1.08 -4.67; Rh 4.03 -1.08 -4.67; Rh 4.03 4.07 -2.72; Rh -5.37 -3.56 0.59; Rh -4.03 -4.83 -1.57; Rh 0.00 -4.18 5.09; Rh -2.69 0.82 -5.97; Rh 2.69 0.82 -5.97; Rh -4.03 2.73 4.50; Rh 4.03 2.73 4.50; Rh -2.69 3.47 -4.98; Rh 2.69 3.47 -4.98; Rh -1.34 -3.56 -5.47; Rh 1.34 -3.56 -5.47; Rh -4.03 0.26 5.30; Rh 4.03 0.26 5.30; Rh -1.34 5.32 3.85; Rh 1.34 5.32 3.85; Rh 0.00 -5.43 -4.00; Rh -1.34 -2.24 6.28; Rh 1.34 -2.24 6.28; Rh 5.38 3.61 2.38; Rh -5.37 -1.64 4.03; Rh -5.37 -2.97 -3.19; Rh 5.38 4.36 -0.43; Rh 0.00 2.14 6.78; Rh -2.68 -4.18 5.09; Rh 2.69 -4.18 5.09; Rh 0.00 -1.69 -6.95; Rh -2.69 -5.43 -4.00; Rh 2.69 -5.43 -4.00; Rh 0.00 4.61 5.98; Rh 0.00 -0.34 7.58; Rh -2.69 2.14 6.78; Rh 2.69 2.14 6.78; Rh -2.69 -1.68 -6.94; Rh 2.69 -1.68 -6.94; Rh -4.03 -3.56 -5.47; Rh 4.03 5.32 3.85; Rh -4.03 -2.24 6.28; Rh -1.34 2.76 -7.16; Rh 4.03 -2.24 6.28; Rh 1.34 2.76 -7.16; Rh -2.69 4.61 5.98; Rh 2.69 4.61 5.98; Rh -2.69 -0.33 7.58; Rh 2.69 -0.33 7.58; Rh 5.38 0.82 -5.97; Rh 5.38 3.47 -4.98; Rh -6.72 -3.64 2.89; Rh 6.72 4.07 -2.72; Rh -1.34 0.21 -8.23; Rh 1.34 0.21 -8.23; Rh -1.34 5.37 -6.27; Rh 1.35 5.37 -6.27; Rh -6.72 -4.83 -1.57; Rh -5.37 -4.18 5.10; Rh -5.37 -5.43 -4.00; Rh -4.03 2.76 -7.16; Rh 4.03 2.76 -7.16; Rh 0.00 -4.14 -7.75; Rh -1.34 -4.89 7.28; Rh 1.34 -4.89 7.28; Rh 5.38 2.14 6.78; Rh -5.37 -1.68 -6.94; Rh 0.00 -2.95 8.46; Rh -4.03 0.21 -8.23; Rh 4.03 0.21 -8.23; Rh 4.03 5.37 -6.27; Rh -2.69 -4.14 -7.75; Rh 2.69 -4.14 -7.75; Rh 5.38 4.61 5.98; Rh -1.34 4.01 8.25; Rh 1.35 4.01 8.25; Rh -1.34 1.56 9.06; Rh 1.34 1.56 9.06; Rh -5.37 -0.33 7.58; Rh -2.69 -2.95 8.46; Rh 2.69 -2.95 8.46; Rh -6.72 -3.56 -5.47; Rh 6.72 5.32 3.85; Rh 0.00 4.65 -8.40; Rh 0.00 2.21 -9.36; Rh -4.03 -4.89 7.28; Rh -1.34 -2.29 -9.37; Rh 1.34 -2.29 -9.37; Rh 1.34 -1.05 9.71; Rh -1.34 -1.05 9.71; Rh -2.69 4.65 -8.40; Rh 2.69 4.65 -8.40; Rh 2.69 2.21 -9.36; Rh -2.69 2.21 -9.36; Rh 4.03 4.01 8.25; Rh -4.03 1.55 9.06; Rh 4.03 1.55 9.06; Rh -5.37 -4.14 -7.75; Rh -5.37 -2.95 8.46; Rh -4.03 -2.29 -9.37; Rh 4.03 -2.29 -9.37; Rh 0.00 -0.08 -10.52; Rh -4.03 -1.05 9.71; Rh 4.03 -1.05 9.71; Rh 6.72 5.37 -6.27; Rh -2.69 -0.08 -10.52; Rh 2.69 -0.08 -10.52; Rh 0.00 -5.49 9.53; Rh 5.38 4.65 -8.40; Rh 5.37 2.21 -9.36; Rh -6.72 -4.89 7.28; Rh -1.34 -5.04 -9.87; Rh 1.35 -5.04 -9.87; Rh 0.00 0.67 11.18; Rh 0.00 3.41 10.68; Rh -1.34 -3.49 10.67; Rh 1.34 -3.49 10.67; Rh -2.69 -5.49 9.53; Rh 2.69 -5.49 9.53; Rh 6.72 4.01 8.25; Rh -2.69 0.67 11.18; Rh 2.69 0.67 11.18; Rh -2.69 3.41 10.68; Rh 2.69 3.41 10.68; Rh 0.00 4.27 -10.94; Rh -4.03 -5.04 -9.87; Rh -5.37 -0.08 -10.52; Rh -4.03 -3.49 10.66; Rh -1.34 2.13 -11.66; Rh 1.35 2.13 -11.66; Rh -2.69 4.27 -10.94; Rh 2.69 4.27 -10.94; Rh 0.00 -3.57 -11.54; Rh -5.37 -5.49 9.53; Rh -2.69 -3.57 -11.54; Rh 2.69 -3.57 -11.54; Rh -1.34 -1.43 12.25; Rh 1.35 -1.43 12.25; Rh 5.38 0.67 11.18; Rh 5.38 3.41 10.68; Rh -4.03 2.13 -11.66; Rh 4.03 2.13 -11.66; Rh 5.38 4.27 -10.94; Rh -6.72 -5.04 -9.87; Rh -4.03 -1.43 12.25; Rh 4.03 -1.43 12.25; Rh -6.72 -3.49 10.66; Rh -1.34 5.62 11.82; Rh 1.34 5.62 11.82; Rh -5.37 -3.57 -11.54; Rh 4.03 5.62 11.82; Rh 6.72 5.62 11.82"}, "run_times": ["relaxations with the learned potential PET-MAD, which propose the guest's sites, 3 runs (108 to 216 atoms): 126 to 331 s each on 16 vCPUs (AMD EPYC, Intel Xeon).", "r²SCAN relaxation, 3 runs (108 to 109 atoms): 100 to 186 s each on 8 vCPUs (AMD EPYC).", "r²SCAN single point, with a search for lower electronic states, in the DFT code, 2 runs (108 to 216 atoms): 33 to 295 s each on one H200.", "r²SCAN single point, with a search for lower electronic states, in the DFT code (108 atoms): 506 s on 16 vCPUs (AMD EPYC 9755).", "PBEsol stresses of the perfect crystal, for its lattice, in the DFT code (1 atoms): 6 s on 16 vCPUs (AMD EPYC).", "PBEsol single point, with a search for lower electronic states, in the DFT code, 2 runs (108 atoms): 144 to 230 s each on 8 vCPUs (AMD EPYC, AMD EPYC 9755).", "RPBE stresses of the perfect crystal, for its lattice, in the DFT code (1 atoms): 5 s on 16 vCPUs (AMD EPYC).", "RPBE single point, with a search for lower electronic states, in the DFT code, 2 runs (108 atoms): 247 to 458 s each on 8 vCPUs (AMD EPYC, AMD EPYC 9755).", "r²SCAN relaxation, 9 runs (216 atoms): 378 to 851 s each on 16 vCPUs (AMD EPYC, AMD EPYC 9755, Intel Xeon).", "r²SCAN single point, with a search for lower electronic states, in the DFT code (216 atoms): 1,462 s on 32 vCPUs (Intel Xeon).", "r²SCAN single point, with a search for lower electronic states, in the DFT code, 9 runs (216 to 217 atoms): 83 to 346 s each on one H100.", "PBEsol single point, with a search for lower electronic states, in the DFT code, 3 runs (216 to 217 atoms): 40 to 53 s each on one H100.", "PBEsol single point, with a search for lower electronic states, in the DFT code, 2 runs (216 atoms): 39 to 53 s each on one H200.", "RPBE single point, with a search for lower electronic states, in the DFT code, 3 runs (216 to 217 atoms): 54 to 69 s each on one H100.", "RPBE single point, with a search for lower electronic states, in the DFT code, 2 runs (216 atoms): 44 to 57 s each on one H200.", "r²SCAN relaxation (216 atoms): 58 s on one H200.", "r²SCAN relaxation, 3 runs (216 to 217 atoms): 1,159 to 2,653 s each on 32 vCPUs (AMD EPYC, Intel Xeon, Intel Xeon 6975P-C).", "r²SCAN relaxation, 3 runs (216 to 217 atoms): 53 to 98 s each on one H100."]}